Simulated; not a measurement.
{"property": "segregation of a dopant, solute or vacancy to a planar fault", "host": "Cu", "host_structure": "fcc", "fault": "top of the slip by 1/6[1 1 -2] on (1 1 1)", "guest": "Ti on a site of Cu", "series": ["Guests on sites of Cu at the top of the slip by 1/6[1 1 -2] on (1 1 1) in fcc Cu"], "definition": "A segregation energy is that of the cell with the guest at a site, less that with it at the reference, 11.4 Å from the fault's middle. A negative one means that the fault binds the guest. The crystal has slipped by 0.53 of the vector, where its energy is highest, so a negative one lowers the barrier to slip.", "method": "r²SCAN, with plane waves and PAW, in a fixed periodic cell of 132 sites, in which the faults lie 23 Å apart and the guest 8.8 Å from its images. The learned potential PET-MAD, which knows no charge, relaxed 15 starts, with the guest or its neighbours pushed off each site. r²SCAN relaxed every atom, from each ideal site, keeping each start's symmetry, with each atomic plane's centre held sideways. The plane waves faded out smoothly about a cutoff of 450 eV, with Gaussian smearing of 0.2 eV, and energies are taken to zero width. It was relaxed on 4×4×1 k-points, and its energy is on 7×7×2. The DFT code's search for lower electronic states ran on each final structure, on the coarser mesh, and included magnetic ones. PBEsol and RPBE repeated the main sites as single points on r²SCAN's structures, at 360 and 360 eV. The structures were scaled by 0.997 for PBEsol and 1.027 for RPBE, which brings the pure host to that functional's own volume. There is no spin–orbit coupling, and no vibration or temperature. Neighbours are listed out to 3.08 Å, or to 1.22 times the nearest one's distance if that is more.", "known_errors": "These segregation energies haven't been checked against measurements. Wider or longer cells, or denser k-meshes, moved the energies of ten substitutional solutes in nonmagnetic elemental metals by 0.005 eV (5%) on average, and at most by 0.02. Larger cells weren't tried in compounds. A search with three times the starts and no symmetry changed one of 13 cases drawn at random, none of them an interstitial, by over 0.01 eV. That was Ni in TiN, by 0.06, which can leave its site in several directions. A metal's expansion is an estimate, corrected by the finer mesh's stress and a guessed stiffness, and can differ by 0.05 Å from its relaxed structure's.", "segregation_energy_on_the_site_nearest_the_fault's_middle_eV": {"r2SCAN": -0.037, "PBEsol": -0.039, "RPBE": -0.024}, "agreement": "The methods agree on the sign. They span 0.015, or 45% of their mean size.", "sites": [{"height_ang": -1.06, "segregation_energy_eV": {"r2SCAN": -0.037, "PBEsol": -0.039, "RPBE": -0.024}, "r2SCAN": {"without_the_guest": {"neighbours_ang": "2 Cu at 2.471, 9 Cu at 2.529, 1 Cu at 3.018, 1 Cu at 3.081", "bader_charge_e": 0.0}, "neighbours_ang": "2 Cu at 2.519, 2 Cu at 2.556, 2 Cu at 2.569, 2 Cu at 2.583, 2 Cu at 2.597, 1 Cu at 2.603, 1 Cu at 2.976, 1 Cu at 3.016", "move_off_the_site_ang": 0.04, "bader_charge_e": 1.39, "segregation_on_the_coarser_mesh_eV": -0.032}}, {"height_ang": -3.13, "segregation_energy_eV": {"r2SCAN": -0.015, "PBEsol": -0.016, "RPBE": -0.01}, "r2SCAN": {"without_the_guest": {"neighbours_ang": "12 Cu at 2.529", "bader_charge_e": 0.0}, "neighbours_ang": "6 Cu at 2.565, 2 Cu at 2.573, 4 Cu at 2.581", "move_off_the_site_ang": 0.01, "bader_charge_e": 1.39, "segregation_on_the_coarser_mesh_eV": -0.016}}, {"height_ang": -5.19, "segregation_energy_eV": {"r2SCAN": -0.003}, "r2SCAN": {"without_the_guest": {"neighbours_ang": "12 Cu at 2.528", "bader_charge_e": 0.0}, "neighbours_ang": "6 Cu at 2.565, 6 Cu at 2.576", "move_off_the_site_ang": 0.0, "bader_charge_e": 1.38, "segregation_on_the_coarser_mesh_eV": 0.01}}, {"height_ang": -9.32, "segregation_energy_eV": {"r2SCAN": -0.001}, "r2SCAN": {"without_the_guest": {"neighbours_ang": "12 Cu at 2.528", "bader_charge_e": 0.0}, "neighbours_ang": "6 Cu at 2.565, 6 Cu at 2.576", "move_off_the_site_ang": 0.0, "bader_charge_e": 1.38, "segregation_on_the_coarser_mesh_eV": 0.001}}, {"height_ang": -11.39, "role": "the reference", "stands_at_eV": 0.0, "r2SCAN": {"without_the_guest": {"neighbours_ang": "12 Cu at 2.528", "bader_charge_e": 0.0}, "neighbours_ang": "6 Cu at 2.564, 6 Cu at 2.576", "move_off_the_site_ang": 0.0, "bader_charge_e": 1.39}}], "change_in_the_fault's_energy_for_each_percent_of_those_sites_mJ_per_m2": {"about": "It's an estimate for dilute guests spread at random, with no segregation. One part sums the energies on the 6 atomic planes of Cu nearest the fault, and is uncertain by about 0.9, from the reference alone. The other is from the fault's own stress, as each per cent changes the lattice by +0.151%, taken as alike along all axes.", "r2SCAN": -1.9, "its_parts": {"from_the_sites": -3.2, "from_the_lattice": 1.2}}, "relaxation_volume_at_the_reference_from_the_cell's_pressure_r2SCAN_ang3": 5.2, "clean_fault_r2SCAN": {"energy_mJ_per_m2": 187, "expansion_along_the_normal_ang": 0.06, "volume_for_each_site_ang3": 11.46}, "perfect_crystal_r2SCAN": {"space_group": "Fm-3m (225)", "unstrained_cell_to_which_the_indices_refer": {"a_ang": 3.576, "b_ang": 3.576, "c_ang": 3.576, "alpha": 90.0, "beta": 90.0, "gamma": 90.0}, "bulk_modulus_at_fixed_shape_and_sites_GPa": 162}, "structures_r2SCAN": {"about": "The atoms are those nearest the guest, in Å from it, with z along the fault's normal.", "cell_ang": [[7.585, -4.379, 0.0], [0.0, 8.759, 0.0], [-0.594, -0.343, 22.775]], "at_a_height_of_-1.06_ang": ["Ti 0.000 0.000 0.000", "Cu -0.623 1.145 2.156", "Cu 0.680 -1.111 2.156", "Cu 1.276 -2.215 -0.025", "Cu -1.280 2.212 -0.025", "Cu 1.276 2.229 -0.052", "Cu 2.569 -0.010 -0.052", "Cu -1.303 -2.230 -0.050", "Cu -2.583 -0.013 -0.050", "Cu -0.009 1.475 -2.138", "Cu 1.273 -0.746 -2.138", "Cu -1.288 -0.743 -2.136", "Cu -1.849 -1.068 2.073", "Cu 1.902 1.098 2.066", "Cu 2.507 1.448 -2.110", "Cu -0.006 -2.907 -2.105", "Cu -2.521 1.449 -2.105", "Cu -0.592 -3.262 2.088", "Cu -3.121 1.118 2.088", "Cu 3.188 -1.082 2.089", "Cu 0.657 3.301 2.089", "Cu -0.604 -0.348 4.172", "Cu -1.875 3.320 2.098", "Cu 1.938 -3.284 2.098", "Cu 3.779 2.182 -0.044", "Cu -0.009 4.379 -0.040", "Cu 3.788 -2.197 -0.040", "Cu -1.267 3.657 -2.114", "Cu 2.533 -2.926 -2.114", "Cu 3.797 -0.745 -2.120"], "at_the_reference": ["Ti 0.000 0.000 0.000", "Cu 1.282 2.221 0.000", "Cu 2.564 0.000 0.000", "Cu -1.282 -2.221 0.000", "Cu -2.564 0.000 0.000", "Cu 1.282 -2.221 0.000", "Cu -1.282 2.221 0.000", "Cu -1.285 -0.742 -2.105", "Cu 1.285 0.742 2.105", "Cu -1.285 0.743 2.105", "Cu 0.000 1.485 -2.105", "Cu 0.000 -1.485 2.105", "Cu 1.285 -0.743 -2.105", "Cu -2.517 -1.453 2.068", "Cu 2.517 1.453 -2.068", "Cu 2.517 -1.453 2.068", "Cu 0.000 -2.906 -2.068", "Cu 0.000 2.906 2.068", "Cu -2.517 1.453 -2.068", "Cu 3.793 2.190 0.000", "Cu 0.000 4.379 0.000", "Cu 3.793 -2.190 0.000", "Cu 3.802 -0.737 -2.075", "Cu -2.540 2.924 2.075", "Cu -1.262 3.662 -2.075", "Cu -1.263 -3.662 2.075", "Cu 1.263 3.662 -2.075", "Cu 1.262 -3.662 2.075", "Cu 2.540 -2.924 -2.075", "Cu -3.802 0.737 2.075"]}, "run_times": ["r²SCAN relaxation of the perfect crystal, in the DFT code (1 atoms): 12 s on 8 vCPUs (AMD EPYC).", "r²SCAN single points of the perfect crystal, in the DFT code (11 atoms): 170 s on 8 vCPUs (AMD EPYC).", "r²SCAN relaxations and single points along a slip, in the DFT code, 2 runs (11 atoms): 108 to 1,056 s each on 16 vCPUs (AMD EPYC).", "a search of a guest's sites and forms on the learned potential PET-MAD (132 atoms): 43 s on 16 vCPUs (Intel Xeon).", "r²SCAN runs of the wide cell without a guest, in the DFT code, 2 runs (132 atoms): 114 to 477 s each on 16 vCPUs (AMD EPYC).", "r²SCAN relaxation and single point of a guest at one site, in the DFT code, 5 runs (132 atoms): 1,039 to 1,517 s each on 16 vCPUs (AMD EPYC).", "PBEsol search for the perfect crystal's volume, in the DFT code (1 atoms): 4 s on 8 vCPUs (AMD EPYC).", "PBEsol single points on r²SCAN's structures, in the DFT code, 3 runs (132 atoms): 419 to 572 s each on 16 vCPUs (AMD EPYC).", "RPBE search for the perfect crystal's volume, in the DFT code (1 atoms): 6 s on 8 vCPUs (AMD EPYC).", "RPBE single points on r²SCAN's structures, in the DFT code, 3 runs (132 atoms): 426 to 511 s each on 16 vCPUs (AMD EPYC)."]}